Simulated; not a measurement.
{"series": "Reactions with CH3OH in the gas: protolysis, by its H–CH3O, at a precursor's H", "what_changes": "the precursor, which may be a fragment of one or the product of its earlier exchanges, and may never have been made", "about": "These values are gathered from the members' own records, and the series may have further members that aren't given here. A pair of members is compared in the methods that have both. The methods disagree on it if two put it in opposite orders, each by more than any stated margin, and it's otherwise too close to tell if one is within that margin. Signs are counted likewise. A percentage is null where the mean size is within the margin. Agreement between methods doesn't show that they're right.", "quantities": [{"quantity": "the reaction's enthalpy at 298 K, in kJ/mol", "methods_and_checks": ["Single points in def2-TZVPD in PySCF, on ωB97X-D3(BJ) structures (or in a few cases ωB97X-V's) that the learned potential OrbMol-v2 proposed, with harmonic thermal terms. Each is one reaction of free molecules in the gas, which was listed by rule, and the pair may react faster in another way. Against measurements on small molecules, ωB97M-V missed three of our five marks. Its reaction enthalpies are off by 7 kJ/mol on average (8%) in 27 cases with no transition metal, which passed, and by 20 (24%) in 14 with one, which missed. Its 16 rates of abstraction are off threefold on average, which passed. Its 12 other rates are off twentyfold, and their changes between like cases by 106%, which missed. The worst are its only two of transition metals: Ti(NMe2)4 with NH3 is ten million times too slow, for no known reason, and Fe(CO)4 with H2, which changes spin, 20,000 times too fast. Its 20 activation energies are off by 7 kJ/mol (42%), which missed. In that order CCSD(T), which lacks that Ti case, is off by 6%, 16%, elevenfold, eightfold and 21%. Four more cases have no calculated rate. Nearly all the rates are of silanes and germanes, and none is of Mo, W, Ru, Rh or Ir, nor of an exchange between centres, a silylation, an addition to an oxo or a transfer of O."], "members": [{"member": "AlH(CH3)2 + CH3OH → Al(CH3O)(CH3)2 + H2", "note": "Its own record has doubts.", "ωB97M-V": -132.1, "PW6B95-D3(BJ)": -132.5, "PBE0-D3(BJ)": -125.6, "r²SCAN-D4": -139.4}, {"member": "GeH(OCH3)3 + CH3OH → Ge(OCH3)4 + H2", "ωB97M-V": -37.8, "PW6B95-D3(BJ)": -34.9, "PBE0-D3(BJ)": -31.2, "r²SCAN-D4": -43.8}, {"member": "GeH2(OCH3)2 + CH3OH → GeH(OCH3)3 + H2", "ωB97M-V": -37.4, "PW6B95-D3(BJ)": -36.6, "PBE0-D3(BJ)": -30.5, "r²SCAN-D4": -42.2}, {"member": "GeH3OCH3 + CH3OH → GeH2(OCH3)2 + H2", "ωB97M-V": -36.8, "PW6B95-D3(BJ)": -35.8, "PBE0-D3(BJ)": -30.3, "r²SCAN-D4": -41.9}, {"member": "GeH4 + CH3OH → GeH3OCH3 + H2", "ωB97M-V": -11.8, "PW6B95-D3(BJ)": -12.1, "PBE0-D3(BJ)": -6.4, "r²SCAN-D4": -16.2}, {"member": "IrH(CO)4 + CH3OH → Ir(CH3O)(CO)4 + H2", "ωB97M-V": 106.0, "PW6B95-D3(BJ)": 101.1, "PBE0-D3(BJ)": 111.7, "r²SCAN-D4": 93.3}, {"member": "MoH(CH3O)Cp2 + CH3OH → Mo(CH3O)2Cp2 + H2 (Cp is cyclopentadienyl, C5H5)", "ωB97M-V": 19.4, "PW6B95-D3(BJ)": 12.2, "PBE0-D3(BJ)": 25.5, "r²SCAN-D4": -0.2}, {"member": "MoH2(EtCp)2 + CH3OH → MoH(CH3O)(EtCp)2 + H2 (EtCp is ethylcyclopentadienyl, C7H9)", "ωB97M-V": 7.7, "PW6B95-D3(BJ)": 2.4, "PBE0-D3(BJ)": 15.8, "r²SCAN-D4": -8.6}, {"member": "MoH2Cp2 + CH3OH → MoH(CH3O)Cp2 + H2 (Cp is cyclopentadienyl, C5H5)", "ωB97M-V": 29.1, "PW6B95-D3(BJ)": 23.9, "PBE0-D3(BJ)": 33.9, "r²SCAN-D4": 11.4}, {"member": "MoHCp(CO)3 + CH3OH → Mo(CH3O)Cp(CO)3 + H2 (Cp is cyclopentadienyl, C5H5)", "ωB97M-V": 61.4, "PW6B95-D3(BJ)": 58.9, "PBE0-D3(BJ)": 74.1, "r²SCAN-D4": 51.4}, {"member": "NbH3Cp2 + CH3OH → NbH2(CH3O)Cp2 + H2 (Cp is cyclopentadienyl, C5H5)", "ωB97M-V": -0.2, "PW6B95-D3(BJ)": -5.6, "PBE0-D3(BJ)": 4.1, "r²SCAN-D4": -16.8}, {"member": "RhH(CO)4 + CH3OH → Rh(CH3O)(CO)4 + H2", "ωB97M-V": 101.5, "PW6B95-D3(BJ)": 97.2, "PBE0-D3(BJ)": 109.9, "r²SCAN-D4": 91.3}, {"member": "SiH(CH3)3 + CH3OH → Si(CH3)3(OCH3) + H2", "ωB97M-V": -98.6, "PW6B95-D3(BJ)": -95.7, "PBE0-D3(BJ)": -89.7, "r²SCAN-D4": -102.0}, {"member": "SiH(N(CH3)2)(OCH3)2 + CH3OH → Si(N(CH3)2)(OCH3)3 + H2", "ωB97M-V": -112.5, "PW6B95-D3(BJ)": -110.1, "PBE0-D3(BJ)": -103.0, "r²SCAN-D4": -115.9}, {"member": "SiH(N(CH3)2)3 + CH3OH → Si(N(CH3)2)3(OCH3) + H2", "ωB97M-V": -114.6, "PW6B95-D3(BJ)": -113.5, "PBE0-D3(BJ)": -104.3, "r²SCAN-D4": -117.4}, {"member": "SiH2(N(CH3)2)(OCH3) + CH3OH → SiH(N(CH3)2)(OCH3)2 + H2", "ωB97M-V": -110.5, "PW6B95-D3(BJ)": -108.4, "PBE0-D3(BJ)": -101.7, "r²SCAN-D4": -115.3}, {"member": "SiH2Cl2 + CH3OH → SiHCl2OCH3 + H2", "ωB97M-V": -110.1, "PW6B95-D3(BJ)": -108.2, "PBE0-D3(BJ)": -101.6, "r²SCAN-D4": -114.4}, {"member": "SiH2I2 + CH3OH → SiHI2OCH3 + H2", "ωB97M-V": -102.3, "PW6B95-D3(BJ)": -101.0, "PBE0-D3(BJ)": -94.0, "r²SCAN-D4": -106.3}, {"member": "SiH3N(CH3)2 + CH3OH → SiH2(N(CH3)2)(OCH3) + H2", "ωB97M-V": -104.9, "PW6B95-D3(BJ)": -103.0, "PBE0-D3(BJ)": -96.8, "r²SCAN-D4": -108.2}, {"member": "SiHCl2OCH3 + CH3OH → SiCl2(OCH3)2 + H2", "ωB97M-V": -107.1, "PW6B95-D3(BJ)": -104.7, "PBE0-D3(BJ)": -98.6, "r²SCAN-D4": -111.9}, {"member": "SiHCl3 + CH3OH → SiCl3OCH3 + H2", "ωB97M-V": -106.6, "PW6B95-D3(BJ)": -104.0, "PBE0-D3(BJ)": -97.7, "r²SCAN-D4": -110.8}, {"member": "SiHI2OCH3 + CH3OH → SiI2(OCH3)2 + H2", "ωB97M-V": -106.6, "PW6B95-D3(BJ)": -104.2, "PBE0-D3(BJ)": -97.6, "r²SCAN-D4": -110.2}, {"member": "TaH2(CH3O)Cp2 + CH3OH → TaH(CH3O)2Cp2 + H2 (Cp is cyclopentadienyl, C5H5)", "note": "Its own record has doubts.", "ωB97M-V": -46.9, "PW6B95-D3(BJ)": -52.7, "PBE0-D3(BJ)": -40.5, "r²SCAN-D4": -62.8}, {"member": "TaH3Cp2 + CH3OH → TaH2(CH3O)Cp2 + H2 (Cp is cyclopentadienyl, C5H5)", "ωB97M-V": -18.3, "PW6B95-D3(BJ)": -21.9, "PBE0-D3(BJ)": -11.2, "r²SCAN-D4": -30.5}, {"member": "WH(CH3O)Cp2 + CH3OH → W(CH3O)2Cp2 + H2 (Cp is cyclopentadienyl, C5H5)", "ωB97M-V": 4.2, "PW6B95-D3(BJ)": -1.0, "PBE0-D3(BJ)": 11.9, "r²SCAN-D4": -10.9}, {"member": "WH2Cp2 + CH3OH → WH(CH3O)Cp2 + H2 (Cp is cyclopentadienyl, C5H5)", "ωB97M-V": 14.9, "PW6B95-D3(BJ)": 11.5, "PBE0-D3(BJ)": 20.9, "r²SCAN-D4": 0.9}], "agreement": {"margin": 4.0, "all methods": {"on_each_member's_sign": {"agree": 21, "disagree": 3, "too_close_to_tell": 2}, "on_each_pair's_order": {"agree": 294, "disagree": 0, "too_close_to_tell": 31}}, "PW6B95-D3(BJ) against ωB97M-V": {"on_each_member's_sign": {"agree": 23, "disagree": 0, "too_close_to_tell": 3}, "on_each_pair's_order": {"agree": 298, "disagree": 0, "too_close_to_tell": 27}, "mean_difference": -1.07, "mean_absolute_difference_as_percent_of_the_mean_size": 4.6, "mean_absolute_difference_in_changes_between_members_as_percent_of_their_mean_size": 4.9}, "PBE0-D3(BJ) against ωB97M-V": {"on_each_member's_sign": {"agree": 25, "disagree": 0, "too_close_to_tell": 1}, "on_each_pair's_order": {"agree": 298, "disagree": 0, "too_close_to_tell": 27}, "mean_difference": 7.62, "mean_absolute_difference_as_percent_of_the_mean_size": 11.4, "mean_absolute_difference_in_changes_between_members_as_percent_of_their_mean_size": 2.6}, "r²SCAN-D4 against ωB97M-V": {"on_each_member's_sign": {"agree": 21, "disagree": 2, "too_close_to_tell": 3}, "on_each_pair's_order": {"agree": 296, "disagree": 0, "too_close_to_tell": 29}, "mean_difference": -8.71, "mean_absolute_difference_as_percent_of_the_mean_size": 13.0, "mean_absolute_difference_in_changes_between_members_as_percent_of_their_mean_size": 7.7}}}, {"quantity": "the enthalpy of the fastest path's highest saddle over the free reactants at 298 K, in kJ/mol", "methods_and_checks": ["Single points in def2-TZVPD in PySCF, on ωB97X-D3(BJ) structures (or in a few cases ωB97X-V's) that the learned potential OrbMol-v2 proposed, with harmonic thermal terms. Each is one reaction of free molecules in the gas, which was listed by rule, and the pair may react faster in another way. Against measurements on small molecules, ωB97M-V missed three of our five marks. Its reaction enthalpies are off by 7 kJ/mol on average (8%) in 27 cases with no transition metal, which passed, and by 20 (24%) in 14 with one, which missed. Its 16 rates of abstraction are off threefold on average, which passed. Its 12 other rates are off twentyfold, and their changes between like cases by 106%, which missed. The worst are its only two of transition metals: Ti(NMe2)4 with NH3 is ten million times too slow, for no known reason, and Fe(CO)4 with H2, which changes spin, 20,000 times too fast. Its 20 activation energies are off by 7 kJ/mol (42%), which missed. In that order CCSD(T), which lacks that Ti case, is off by 6%, 16%, elevenfold, eightfold and 21%. Four more cases have no calculated rate. Nearly all the rates are of silanes and germanes, and none is of Mo, W, Ru, Rh or Ir, nor of an exchange between centres, a silylation, an addition to an oxo or a transfer of O."], "members": [{"member": "AlH(CH3)2 + CH3OH → Al(CH3O)(CH3)2 + H2", "note": "Its own record has doubts.", "ωB97M-V": -34.4, "PW6B95-D3(BJ)": -34.7, "PBE0-D3(BJ)": -42.2, "r²SCAN-D4": -55.4}, {"member": "GeH(OCH3)3 + CH3OH → Ge(OCH3)4 + H2", "ωB97M-V": 131.5, "PW6B95-D3(BJ)": 133.5, "PBE0-D3(BJ)": 124.9, "r²SCAN-D4": 111.5}, {"member": "GeH2(OCH3)2 + CH3OH → GeH(OCH3)3 + H2", "ωB97M-V": 135.8, "PW6B95-D3(BJ)": 136.3, "PBE0-D3(BJ)": 128.6, "r²SCAN-D4": 117.5}, {"member": "GeH3OCH3 + CH3OH → GeH2(OCH3)2 + H2", "ωB97M-V": 137.1, "PW6B95-D3(BJ)": 138.3, "PBE0-D3(BJ)": 130.3, "r²SCAN-D4": 120.4}, {"member": "GeH4 + CH3OH → GeH3OCH3 + H2", "ωB97M-V": 174.1, "PW6B95-D3(BJ)": 174.0, "PBE0-D3(BJ)": 165.1, "r²SCAN-D4": 158.0}, {"member": "MoH(CH3O)Cp2 + CH3OH → Mo(CH3O)2Cp2 + H2 (Cp is cyclopentadienyl, C5H5)", "ωB97M-V": 197.1, "PW6B95-D3(BJ)": 202.6, "PBE0-D3(BJ)": 190.8, "r²SCAN-D4": 169.7}, {"member": "MoH2(EtCp)2 + CH3OH → MoH(CH3O)(EtCp)2 + H2 (EtCp is ethylcyclopentadienyl, C7H9)", "ωB97M-V": 222.4, "PW6B95-D3(BJ)": 211.6, "PBE0-D3(BJ)": 213.8, "r²SCAN-D4": 194.5}, {"member": "MoH2Cp2 + CH3OH → MoH(CH3O)Cp2 + H2 (Cp is cyclopentadienyl, C5H5)", "ωB97M-V": 224.0, "PW6B95-D3(BJ)": 215.1, "PBE0-D3(BJ)": 215.1, "r²SCAN-D4": 195.2}, {"member": "NbH3Cp2 + CH3OH → NbH2(CH3O)Cp2 + H2 (Cp is cyclopentadienyl, C5H5)", "ωB97M-V": 149.2, "PW6B95-D3(BJ)": 134.9, "PBE0-D3(BJ)": 147.2, "r²SCAN-D4": 125.5}, {"member": "SiH(CH3)3 + CH3OH → Si(CH3)3(OCH3) + H2", "ωB97M-V": 137.1, "PW6B95-D3(BJ)": 140.2, "PBE0-D3(BJ)": 132.9, "r²SCAN-D4": 126.4}, {"member": "SiH(N(CH3)2)(OCH3)2 + CH3OH → Si(N(CH3)2)(OCH3)3 + H2", "ωB97M-V": 102.5, "PW6B95-D3(BJ)": 103.3, "PBE0-D3(BJ)": 97.4, "r²SCAN-D4": 90.3}, {"member": "SiH(N(CH3)2)3 + CH3OH → Si(N(CH3)2)3(OCH3) + H2", "ωB97M-V": 120.5, "PW6B95-D3(BJ)": 119.9, "PBE0-D3(BJ)": 118.3, "r²SCAN-D4": 110.7}, {"member": "SiH2(N(CH3)2)(OCH3) + CH3OH → SiH(N(CH3)2)(OCH3)2 + H2", "ωB97M-V": 99.7, "PW6B95-D3(BJ)": 99.6, "PBE0-D3(BJ)": 93.0, "r²SCAN-D4": 86.1}, {"member": "SiH2Cl2 + CH3OH → SiHCl2OCH3 + H2", "ωB97M-V": 107.7, "PW6B95-D3(BJ)": 108.3, "PBE0-D3(BJ)": 101.0, "r²SCAN-D4": 94.3}, {"member": "SiH2I2 + CH3OH → SiHI2OCH3 + H2", "ωB97M-V": 111.7, "PW6B95-D3(BJ)": 111.7, "PBE0-D3(BJ)": 104.6, "r²SCAN-D4": 99.4}, {"member": "SiH3N(CH3)2 + CH3OH → SiH2(N(CH3)2)(OCH3) + H2", "ωB97M-V": 108.4, "PW6B95-D3(BJ)": 108.5, "PBE0-D3(BJ)": 101.0, "r²SCAN-D4": 94.6}, {"member": "SiHCl2OCH3 + CH3OH → SiCl2(OCH3)2 + H2", "ωB97M-V": 112.7, "PW6B95-D3(BJ)": 113.1, "PBE0-D3(BJ)": 107.1, "r²SCAN-D4": 99.8}, {"member": "SiHCl3 + CH3OH → SiCl3OCH3 + H2", "ωB97M-V": 114.3, "PW6B95-D3(BJ)": 114.3, "PBE0-D3(BJ)": 107.1, "r²SCAN-D4": 100.6}, {"member": "SiHI2OCH3 + CH3OH → SiI2(OCH3)2 + H2", "ωB97M-V": 106.7, "PW6B95-D3(BJ)": 105.6, "PBE0-D3(BJ)": 98.6, "r²SCAN-D4": 91.6}, {"member": "TaH2(CH3O)Cp2 + CH3OH → TaH(CH3O)2Cp2 + H2 (Cp is cyclopentadienyl, C5H5)", "note": "Its own record has doubts.", "ωB97M-V": 85.5, "PW6B95-D3(BJ)": 93.5, "PBE0-D3(BJ)": 84.1, "r²SCAN-D4": 61.6}, {"member": "TaH3Cp2 + CH3OH → TaH2(CH3O)Cp2 + H2 (Cp is cyclopentadienyl, C5H5)", "ωB97M-V": 124.0, "PW6B95-D3(BJ)": 113.5, "PBE0-D3(BJ)": 124.9, "r²SCAN-D4": 106.6}, {"member": "WH(CH3O)Cp2 + CH3OH → W(CH3O)2Cp2 + H2 (Cp is cyclopentadienyl, C5H5)", "ωB97M-V": 207.2, "PW6B95-D3(BJ)": 214.4, "PBE0-D3(BJ)": 201.5, "r²SCAN-D4": 179.1}, {"member": "WH2Cp2 + CH3OH → WH(CH3O)Cp2 + H2 (Cp is cyclopentadienyl, C5H5)", "ωB97M-V": 226.8, "PW6B95-D3(BJ)": 219.3, "PBE0-D3(BJ)": 218.3, "r²SCAN-D4": 200.6}], "agreement": {"margin": 4.0, "all methods": {"on_each_member's_sign": {"agree": 23, "disagree": 0}, "on_each_pair's_order": {"agree": 222, "disagree": 2, "too_close_to_tell": 29}}, "PW6B95-D3(BJ) against ωB97M-V": {"on_each_member's_sign": {"agree": 23, "disagree": 0}, "on_each_pair's_order": {"agree": 227, "disagree": 1, "too_close_to_tell": 25}, "mean_difference": -1.08, "mean_absolute_difference_as_percent_of_the_mean_size": 2.6, "mean_absolute_difference_in_changes_between_members_as_percent_of_their_mean_size": 9.9}, "PBE0-D3(BJ) against ωB97M-V": {"on_each_member's_sign": {"agree": 23, "disagree": 0}, "on_each_pair's_order": {"agree": 232, "disagree": 0, "too_close_to_tell": 21}, "mean_difference": -6.01, "mean_absolute_difference_as_percent_of_the_mean_size": 4.4, "mean_absolute_difference_in_changes_between_members_as_percent_of_their_mean_size": 4.6}, "r²SCAN-D4 against ωB97M-V": {"on_each_member's_sign": {"agree": 23, "disagree": 0}, "on_each_pair's_order": {"agree": 234, "disagree": 0, "too_close_to_tell": 19}, "mean_difference": -18.4, "mean_absolute_difference_as_percent_of_the_mean_size": 13.3, "mean_absolute_difference_in_changes_between_members_as_percent_of_their_mean_size": 11.8}}}]}